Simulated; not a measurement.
{"property": "ideal hydrostatic tensile strength", "host": "NbN", "host_structure": "rock-salt", "load": "hydrostatic tension", "series": ["Ideal strengths of rock-salt NbN", "The ideal strength of crystals in hydrostatic tension"], "definition": "The crystal is expanded, with its atoms relaxed and its shape set so that the stress is the same in every direction. The strain is the mean linear one. The x axis is along [1 0 0]. The ideal strength is the first peak of the true stress against the engineering strain, along a path that keeps the cell's periodicity and the symmetry that the load leaves. It is an upper bound for a crystal with no defects, and real ones usually fail far below it.", "method": "r²SCAN, PBEsol and RPBE each relaxed the crystal and followed its own path, in VASP 6.6.1 (a patched build), in a cell of 2 atoms with 6,859 k-points and Methfessel–Paxton smearing of 0.2 eV. All values are from plane waves to 600 eV and the PAW datasets Nb_sv_GW and N_GW_new. Stresses were corrected for the basis's Pulay stress. An optimiser of ours relaxed whatever the load's symmetry leaves free, until what was left should change the stress by about 1% or 0.02 GPa, though a point, even the peak, can be some 6% high where the crystal is about to give way. A fall of under 2% or 0.12 GPa isn't counted as a peak. The peak is the highest calculated point, so its strain can be off by half a step, and its stress can be about 2% low. The runs had no spin, and at the highest stress a start from parallel moments found no lower state. There is no spin–orbit coupling, zero-point motion or temperature.", "known_errors": "Values of this sort haven't been checked against measurements. In a sample of cases, a finer k-mesh with less smearing moved most peaks by under 1%, but several metals' by up to 7%. Where a curve pauses, the mesh can also decide whether that pause counts as the first peak, and so change the value severalfold. Single points in a second code, our DFT code, on the same structures gave most peak stresses within 2%, and all over 1 GPa within 6%. A metal's first slope is less certain than its peak. ", "doubts": ["Some of these results are doubtful; see the notes after them."], "peak_stress_GPa": {"r2SCAN": 53.0, "PBEsol": 54.3, "RPBE": 47.2}, "agreement": "The methods span 7.1 GPa, or 14% of their mean size.", "strain_at_the_peak_percent": {"r2SCAN": 16.0, "PBEsol": 16.0, "RPBE": 16.0}, "how_the_path_ends": {"r2SCAN, PBEsol and RPBE": "The stress passes through a smooth peak."}, "earlier_instability": "Whether a distortion that the path forbids sets in earlier wasn't tested.", "peak_stress_over_three_times_the_bulk_modulus_r2SCAN": 0.055, "unstrained_crystal": {"space_group": "Fm-3m (225)", "conventional_cell_to_which_the_indices_refer": {"r2SCAN": {"a_ang": 4.411}, "PBEsol": {"a_ang": 4.381}, "RPBE": {"a_ang": 4.442}}, "three_times_the_bulk_modulus_from_the_elastic_constants_r2SCAN_GPa": 969, "the_same_from_a_parabola_through_the_path's_first_three_points_r2SCAN_GPa": 965, "structure_r2SCAN": {"cell_ang": [[0.0, 2.206, 2.206], [2.206, 0.0, 2.206], [2.206, 2.206, 0.0]], "atoms_ang": ["Nb 0.000 0.000 0.000", "N 2.206 2.206 2.206"]}}, "path_r2SCAN": {"columns": ["strain_percent", "stress_GPa", "energy_meV_per_atom", "volume_change_percent", "the_Nb–N_bond_that_stretches_most_ang"], "rows": ["0.0 | 0.0 | 0.0 | 0.0 | 2.206", "0.8 | 7.33 | 6.1 | 2.4 | 2.223", "2.0 | 16.8 | 36.4 | 6.1 | 2.25", "4.0 | 29.3 | 136.4 | 12.5 | 2.294", "6.0 | 38.4 | 287.7 | 19.1 | 2.338", "8.0 | 44.7 | 480.0 | 26.0 | 2.382", "10.0 | 48.9 | 704.5 | 33.1 | 2.426", "12.0 | 51.5 | 953.9 | 40.5 | 2.47", "14.0 | 52.7 | 1222.0 | 48.2 | 2.514", "16.0 | 53.0 | 1503.6 | 56.1 | 2.558", "18.0 | 52.6 | 1794.7 | 64.3 | 2.603", "20.0 | 51.6 | 2091.6 | 72.8 | 2.647"]}, "path_PBEsol_strain_percent_and_stress_GPa": "0.0 0.02; 0.8 7.58; 2.0 17.4; 4.0 30.3; 6.0 39.5; 8.0 46.0; 10.0 50.3; 12.0 52.9; 14.0 54.1; 16.0 54.3; 18.0 53.8; 20.0 52.7", "path_RPBE_strain_percent_and_stress_GPa": "0.0 0.0; 0.8 6.64; 2.0 15.2; 4.0 26.5; 6.0 34.6; 8.0 40.2; 10.0 43.9; 12.0 46.0; 14.0 47.0; 16.0 47.2; 18.0 46.6; 20.0 45.6", "at_the_highest_stress_r2SCAN": {"space_group": "Fm-3m (225)", "stresses_xx_yy_zz_yz_xz_xy_GPa_tension_positive": [53.0, 53.0, 53.0, 0.0, 0.0, 0.0], "bonds_in_the_cell_with_their_lengths_unstrained_and_here_ang": ["6 Nb–N: 2.21 to 2.56"], "structure": {"cell_ang": [[0.0, 2.558, 2.558], [2.558, 0.0, 2.558], [2.558, 2.558, 0.0]], "atoms_ang": ["Nb 0.000 0.000 0.000", "N 2.558 2.558 2.558"]}}, "notes_on_the_results": {"doubts": ["In r²SCAN this structure is unstable, or nearly so, even with no load: its lowest phonon is 10.63i THz at q = (1, 0, 0), and its stiffness's least eigenvalue 65 GPa. So the values are those of a crystal that may distort only as far as its cell and symmetry allow."]}, "run_times": ["r²SCAN relaxation of the crystal, in VASP (2 atoms): 236 s on 16 vCPUs (AMD EPYC).", "r²SCAN relaxations along the path, in VASP (2 atoms): 317 s on 16 vCPUs (AMD EPYC).", "r²SCAN single point at the peak, and a trial of moments, in VASP (2 atoms): 98 s on 16 vCPUs (AMD EPYC).", "r²SCAN phonons and stiffness of the unstrained crystal, in VASP (32 atoms): 1,717 s on 32 vCPUs (AMD EPYC).", "PBEsol relaxation of the crystal, in VASP (2 atoms): 28 s on 16 vCPUs (Intel Xeon).", "PBEsol relaxations along the path, in VASP (2 atoms): 134 s on 16 vCPUs (AMD EPYC).", "RPBE relaxation of the crystal, in VASP (2 atoms): 28 s on 16 vCPUs (AMD EPYC).", "RPBE relaxations along the path, in VASP (2 atoms): 162 s on 16 vCPUs (AMD EPYC)."]}